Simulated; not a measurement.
{"series": "Single impacts of Ar at 15 eV on a free monolayer of h-BN, along the normal", "what_changes": "the aim", "about": "These values are gathered from the members' own records, and the series may have further members that aren't given here. A pair of members is compared in the methods that have both. The methods disagree on it if two put it in opposite orders, each by more than any stated margin, and it's otherwise too close to tell if one is within that margin. Signs are counted likewise. A percentage is null where the mean size is within the margin. Agreement between methods doesn't show that they're right.", "quantities": [{"quantity": "the share of its energy that the projectile takes away, in %", "methods_and_checks": ["Each value is from one trajectory of a neutral atom into a slab at rest, by Born–Oppenheimer dynamics in VASP in the functional that is named. It hasn't been checked against measurements. The periodic cells are small, which can change what leaves and the damage. Such cells were tested against much larger ones with Ar, on a learned potential. Where either cell lost an atom off its top, both lost as many in about 70%. The counts of broken bonds differed by 28% of their mean. Bonds are judged by distance."], "members": [{"member": "a point 0.1 Å from the highest B atom", "note": "In r²SCAN: The Ar is reflected, and keeps 0.87 eV (5.8% of its energy). Nothing else leaves within 193 fs. No bond is left broken or new.", "r²SCAN": 5.8, "PBEsol": 5.4, "RPBE": 7.3}, {"member": "a point 0.1 Å from the middle of the widest gap between the top atoms", "note": "In r²SCAN: The Ar is reflected, and keeps 1.24 eV (8.3% of its energy). Nothing else leaves within 152 fs. No bond is left broken or new.", "r²SCAN": 8.3}, {"member": "point 1 of an evenly scattered sequence", "note": "In r²SCAN: The Ar is reflected, and keeps 1.21 eV (8.0% of its energy). Nothing else leaves within 182 fs. No bond is left broken or new.", "r²SCAN": 8.0}]}, {"quantity": "the projectile's greatest depth beneath the host's highest atom, in Å", "methods_and_checks": ["Each value is from one trajectory of a neutral atom into a slab at rest, by Born–Oppenheimer dynamics in VASP in the functional that is named. It hasn't been checked against measurements."], "members": [{"member": "a point 0.1 Å from the highest B atom", "r²SCAN": -1.13, "PBEsol": -1.1, "RPBE": -1.13}, {"member": "a point 0.1 Å from the middle of the widest gap between the top atoms", "r²SCAN": -1.1}, {"member": "point 1 of an evenly scattered sequence", "r²SCAN": -1.1}]}, {"quantity": "the greatest kinetic energy of any of the slab's atoms, in eV", "methods_and_checks": ["Each value is from one trajectory of a neutral atom into a slab at rest, by Born–Oppenheimer dynamics in VASP in the functional that is named. It hasn't been checked against measurements."], "members": [{"member": "a point 0.1 Å from the highest B atom", "r²SCAN": 1.99, "PBEsol": 2.3, "RPBE": 2.03}, {"member": "a point 0.1 Å from the middle of the widest gap between the top atoms", "r²SCAN": 1.95}, {"member": "point 1 of an evenly scattered sequence", "r²SCAN": 4.02}]}, {"quantity": "the potential energy at the step with the greatest force on the projectile, in eV", "methods_and_checks": ["Single points in VASP on structures from one r²SCAN trajectory for each member, counted from the slab at rest and the projectile far away. All the methods share those structures, and what an impact leaves is partly chance, so their agreement doesn't make a jump between members a trend. No such energy has been checked against a measurement."], "members": [{"member": "a point 0.1 Å from the highest B atom", "r²SCAN": 8.72, "r²SCAN+rVV10": 8.57, "PBEsol": 8.04, "RPBE": 9.1}, {"member": "a point 0.1 Å from the middle of the widest gap between the top atoms", "r²SCAN": 8.9, "r²SCAN+rVV10": 8.75, "PBEsol": 8.18, "RPBE": 9.22}, {"member": "point 1 of an evenly scattered sequence", "r²SCAN": 7.36, "r²SCAN+rVV10": 7.22, "PBEsol": 6.77, "RPBE": 7.71}], "agreement": {"margin": 0.2, "all methods": {"on_each_member's_sign": {"agree": 3, "disagree": 0}, "on_each_pair's_order": {"agree": 2, "disagree": 0, "too_close_to_tell": 1}}, "r²SCAN+rVV10 against r²SCAN": {"on_each_member's_sign": {"agree": 3, "disagree": 0}, "on_each_pair's_order": {"agree": 2, "disagree": 0, "too_close_to_tell": 1}, "mean_difference": -0.147, "mean_absolute_difference_as_percent_of_the_mean_size": 1.8, "mean_absolute_difference_in_changes_between_members_as_percent_of_their_mean_size": 0.6}, "PBEsol against r²SCAN": {"on_each_member's_sign": {"agree": 3, "disagree": 0}, "on_each_pair's_order": {"agree": 2, "disagree": 0, "too_close_to_tell": 1}, "mean_difference": -0.663, "mean_absolute_difference_as_percent_of_the_mean_size": 8.0, "mean_absolute_difference_in_changes_between_members_as_percent_of_their_mean_size": 8.4}, "RPBE against r²SCAN": {"on_each_member's_sign": {"agree": 3, "disagree": 0}, "on_each_pair's_order": {"agree": 2, "disagree": 0, "too_close_to_tell": 1}, "mean_difference": 0.35, "mean_absolute_difference_as_percent_of_the_mean_size": 4.2, "mean_absolute_difference_in_changes_between_members_as_percent_of_their_mean_size": 3.9}}}]}